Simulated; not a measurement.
{"formula": "FrPH4", "space_group": "Cmcm", "property": "effective masses", "method": {"name": "r²SCAN without spin–orbit coupling or phonons, as the bare bands' conductivity masses, averaged over each edge's carriers at 300 K", "program": "The DFT code and BoltzTraP2 26.3.1", "known_error": "In our tests against HSE06 with spin–orbit coupling, r²SCAN's mean masses were 8% off for the electrons of 12 semiconductors and 13% off for the holes of nine, which were mostly too light."}, "notes": ["A carrier's mass is the harmonic mean over directions.", "The distance to the next band is the least at one k-point, among the states within 0.1 eV of the edge.", "Coordinates of k are in the reciprocal axes of the conventional cell.", "The remaining notes are on the crystal's structure and ground state.", "Nearly all the compounds of Fr from which the hull is built are copies of like elements' compounds, so a missing competing phase is likelier than usual.", "The gap in r²SCAN is typically 20 to 30% too narrow, by our tests."], "structure": {"cell": {"a": 6.582, "b": 10.908, "c": 7.658}, "sites": [["Fr", "4c", 0, 0.1691, 0.25], ["P", "4c", 0, 0.8025, 0.25], ["H", "8f", 0, 0.469, 0.5207], ["H", "8g", 0.157, 0.8928, 0.25]], "relaxed_in": "r²SCAN", "starting_structure": "a guess, made by putting other elements into another crystal's structure, with its cell estimated from like compounds, by learned potentials and a fit to DFT's volumes"}, "values": {"electron_mass_mₑ": 0.86, "electron_masses_by_direction_mₑ": {"along c": 0.58, "along a": 0.71, "along b": 2.8}, "electron_density_of_states_mass_mₑ": 1.7, "effective_density_of_conduction_states_at_300_K_per_cm3": 5.6e+19, "conduction_bottom_at": "near k = (0.4, 0, 0)", "distance_to_the_next_conduction_band_eV": 0.39, "hole_mass_mₑ": 1.0, "hole_masses_by_direction_mₑ": {"along c": 0.4, "along a": 3.0, "along b": 32}, "hole_density_of_states_mass_mₑ": 2.6, "effective_density_of_valence_states_at_300_K_per_cm3": 1e+20, "valence_top_at": "Γ", "distance_to_the_next_valence_band_eV": 0.1}, "ground_state": {"method": "r²SCAN", "program": "dft", "energy_above_hull_meV_per_atom": 14, "magnetic_order": "none"}, "run_times": {"this_property": ["r²SCAN single point with band energies, 2 runs (12 atoms, 45 k-points): 4 s (bands at 1 k-point) and 7 s (bands at 42 k-points) on 4 vCPUs (AMD EPYC).", "r²SCAN single point with band energies, 5 runs (12 atoms, 45 k-points): from 11 s (bands at 228 k-points) to 21 s (bands at 320 k-points) on 16 vCPUs (Intel Xeon), summing to 77 s.", "BoltzTraP2, band interpolation and Boltzmann transport (12 atoms, 4 bands, 736 irreducible k-points): 18 s on 4 vCPUs (AMD EPYC).", "Together these used 22 vCPU-minutes."]}}